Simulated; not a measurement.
{"reaction": "IrF6 + PH3 → Ir(PH2)F5 + HF", "what": "Protolysis in the gas: the PH2 of PH3 takes the place of F on Ir, and that leaves with its H.", "about": "One reaction of two uncharged molecules in the gas. The first is a precursor for atomic layer or chemical vapour deposition, a fragment of one or the product of its earlier exchanges, and the other a co-reactant, etchant, by-product or radical that it may meet. Such reactions run where doses overlap, and are only analogues of those on a surface. The reaction was listed by rule, so the same pair may react faster in another way, and its molecules may never have been made. Each is taken as a monomer, though some, such as BH3 and many of Al's, dimerise. Formulas show which atoms are joined, and no multiple bonds.", "method": {"program": "PySCF 2.15.1, in Gaussian basis sets with density fitting. Elements beyond Kr have scalar-relativistic core potentials, and lighter ones no relativity.", "search": "The learned potential OrbMol-v2 searched each molecule's shapes, conformers and spins. It sought the path from random guesses with the bonds half made, and by drawing the free molecules together, and followed each saddle down on both sides. Isomers of one complex are taken to interconvert freely.", "structures": "The lowest few forms of each molecule and the lowest path's saddles were relaxed in ωB97X-D3(BJ), in def2-TZVP with def2-SVP on C and H. So were that path's intermediates, and the reactants' complex and the deepest one where the potential binds them by over 34 kJ/mol, in one whole spin. That functional also gave the harmonic vibrations (by finite differences), the dipoles, the Mayer bond orders and the Hirshfeld charges, whose free atoms are spherical, spin-restricted Hartree–Fock ones.", "energies": "Single points on those structures in def2-TZVPD, with no counterpoise correction. ωB97M-V is the main method, and each molecule has the spin that is lowest in it. Open shells are unrestricted, and so is a singlet saddle, pair's complex or molecule with a partly filled d shell, where ωB97X-D3(BJ) finds that lower. Those states were tested for stability only in that functional, from which the others start. The d⁰ molecules of Cr, Ru and Os were tested too, unless a doubt says otherwise, but are taken as open shells only where all four functionals prefer that by 8 kJ/mol or more, since exact exchange favours it. Other singlet molecules are restricted and untested. r²SCAN has no exact exchange, and usually puts barriers too low. Spin–orbit coupling is left out, but for the levels of free O, OH and halogen atoms, which are from separate first-order PBE0 runs in our DFT code.", "thermal_terms": "Ideal gases at 1 bar, of rigid rotors with unscaled harmonic vibrations, each in one conformer. The entropy of modes under about 100 cm⁻¹ is damped by Grimme's formula. All the methods share these terms.", "rates": "Transition-state theory from the free reactants over each saddle, with Eckart's tunnelling. That is in series with their meeting, as hard spheres 5 Å across, and with the products' parting, by detailed balance with such a meeting (or for a single product, with its falling apart at kT/h). They're forward rates, in the limit of high pressure, with any complex in a steady state. An error of 10 kJ/mol changes one eightfold at 300 °C. The shared entropies' error can be tenfold too, and isn't in the spread."}, "known_errors": ["Against measurements on small molecules, ωB97M-V missed three of our five marks. Its reaction enthalpies are off by 7 kJ/mol on average (8%) in 27 cases with no transition metal, which passed, and by 20 (24%) in 14 with one, which missed. Its 16 rates of abstraction are off threefold on average, which passed. Its 12 other rates are off twentyfold, and their changes between like cases by 106%, which missed. The worst are its only two of transition metals: Ti(NMe2)4 with NH3 is ten million times too slow, for no known reason, and Fe(CO)4 with H2, which changes spin, 20,000 times too fast. Its 20 activation energies are off by 7 kJ/mol (42%), which missed. In that order CCSD(T), which lacks that Ti case, is off by 6%, 16%, elevenfold, eightfold and 21%. Four more cases have no calculated rate. Nearly all the rates are of silanes and germanes, and none is of Mo, W, Ru, Rh or Ir, nor of an exchange between centres, a silylation, an addition to an oxo or a transfer of O.", "In 47 random cases with a rate, most of them small, a separate search from other random starts gave one over ten times higher in 1 (2%), by 300,000 times, and over ten times lower in 2.", "DFT refines only the potential's lowest saddle for a stage, unless that fails. "], "molecules": {"IrF6": {"spin": "quartet", "reacting_bonds": ["Ir–F 1.83 Å, order 0.96"], "charges_e": ["Ir +0.87"], "dipole_D": 0.0, "symmetry_number": 24}, "PH3": {"spin": "singlet", "reacting_bonds": ["H–P 1.42 Å, order 0.98"], "dipole_D": 0.72, "symmetry_number": 3}, "Ir(PH2)F5": {"spin": "doublet", "other_spins_over_it_kJ_mol": {"quartet": {"ωB97M-V": 3.8, "PW6B95-D3(BJ)": 2.2, "PBE0-D3(BJ)": 0.7, "r²SCAN-D4": -6.1}}, "reacting_bonds": ["Ir–P 2.29 Å, order 0.93"], "charges_e": ["Ir +0.60"], "dipole_D": 7.97, "symmetry_number": 1}, "HF": {"spin": "singlet", "reacting_bonds": ["H–F 0.93 Å, order 0.97"], "dipole_D": 1.9, "symmetry_number": 1}}, "reaction_enthalpy_at_298_K_kJ_mol": {"ωB97M-V": -90.3, "PW6B95-D3(BJ)": -82.9, "PBE0-D3(BJ)": -80.3, "r²SCAN-D4": -37.2, "range": "53.1 kJ/mol, 73% of their mean size", "signs": "agree"}, "of_which_zero_point_kJ_mol": -2.1, "reaction_entropy_at_298_K_J_mol_K": 27.7, "ωB97M-V_reaction_free_energy_at_1_bar_kJ_mol": {"100 °C": -100.2, "200 °C": -102.8, "300 °C": -105.5, "400 °C": -108.3}, "paths": [{"whole_spin": "doublet", "tries": 240, "path": "None was found, which doesn't show that the reaction is slow."}, {"whole_spin": "quartet", "tries": 192, "path": "The lowest found. A lower one may exist.", "stages": [{"saddle_between": "the reactants' complex and an intermediate that of the reacting bonds has only the old Ir–F and the new H–F, by descents in DFT", "imaginary_mode_cm-1": "97i", "enthalpy_over_the_free_reactants_at_298_K_kJ_mol": {"ωB97M-V": -49.5, "PW6B95-D3(BJ)": -30.4, "PBE0-D3(BJ)": -29.0, "r²SCAN-D4": 13.1, "range": "62.6 kJ/mol, 205% of their mean size", "signs": "differ"}, "of_which_zero_point_kJ_mol": -0.6, "entropy_at_298_K_J_mol_K": -96.9, "parting": ["Ir–F 2.09 Å, order 0.36", "H–P 1.93 Å, order 0.31"], "forming": ["Ir–P 4.00 Å, order 0.00", "H–F 1.02 Å, order 0.69"], "charge_on_the_first_reactants_atoms_e": -0.36, "spin_on_them": 2.03, "structure_Å": "Ir 0.00 0.00 0.00; F 1.66 -0.71 0.33; F 0.65 0.75 -1.59; F -0.59 -1.48 -0.92; F 0.35 1.55 0.91; F -0.71 -0.76 1.60; F -1.90 0.78 -0.37; P -3.71 -0.98 1.15; H -3.17 -2.13 1.75; H -4.65 -0.62 2.13; H -2.60 0.24 0.14"}, {"saddle_between": "an intermediate that of the reacting bonds has only the old Ir–F and the new H–F and the products' complex, by descents in DFT", "imaginary_mode_cm-1": "146i", "enthalpy_over_the_free_reactants_at_298_K_kJ_mol": {"ωB97M-V": 8.2, "PW6B95-D3(BJ)": 22.6, "PBE0-D3(BJ)": 33.1, "r²SCAN-D4": 71.5, "range": "63.3 kJ/mol, 187% of their mean size", "signs": "agree"}, "of_which_zero_point_kJ_mol": 1.1, "entropy_at_298_K_J_mol_K": -91.1, "parting": ["Ir–F 2.39 Å, order 0.22", "H–P 3.78 Å, order 0.00"], "forming": ["Ir–P 3.27 Å, order 0.20", "H–F 0.96 Å, order 0.85"], "charge_on_the_first_reactants_atoms_e": -0.24, "spin_on_them": 2.13, "structure_Å": "Ir 0.00 0.00 0.00; F 0.92 -1.60 0.55; F 1.60 0.88 -0.03; F 1.03 -1.21 -1.78; F -0.37 0.47 1.74; F -1.53 -0.99 -0.21; F -0.89 1.58 -0.46; P -1.07 0.38 -3.06; H -1.52 -0.88 -3.56; H -2.38 0.84 -2.79; H 1.31 -1.78 -1.06"}], "lowest_complexes_found": [{"what": "the products' complex", "enthalpy_over_the_free_reactants_at_298_K_kJ_mol": {"ωB97M-V": -130.5, "PW6B95-D3(BJ)": -118.4, "PBE0-D3(BJ)": -120.2, "r²SCAN-D4": -80.9, "range": "49.6 kJ/mol, 44% of their mean size", "signs": "agree"}, "entropy_at_298_K_J_mol_K": -108.8, "parting": ["Ir–F 3.48 Å, order 0.03", "H–P 2.82 Å, order 0.00"], "forming": ["Ir–P 2.36 Å, order 0.83", "H–F 0.96 Å, order 0.85"], "charge_on_the_first_reactants_atoms_e": -0.54, "spin_on_them": 2.15}, {"what": "the reactants' complex", "enthalpy_over_the_free_reactants_at_298_K_kJ_mol": {"ωB97M-V": -72.0, "PW6B95-D3(BJ)": -57.8, "PBE0-D3(BJ)": -48.6, "r²SCAN-D4": -18.0, "range": "54.0 kJ/mol, 110% of their mean size", "signs": "agree"}, "entropy_at_298_K_J_mol_K": -117.8, "parting": ["Ir–F 1.96 Å, order 0.56", "H–P 1.39 Å, order 0.95"], "forming": ["Ir–P 3.25 Å, order 0.02", "H–F 2.52 Å, order 0.00"], "other_bonds_between_the_two": ["F–P 2.23 Å, order 0.27", "F–P 2.23 Å, order 0.27"], "charge_on_the_first_reactants_atoms_e": -0.44, "spin_on_them": 2.24}, {"what": "an intermediate that of the reacting bonds has only the old Ir–F and the new H–F", "enthalpy_over_the_free_reactants_at_298_K_kJ_mol": {"ωB97M-V": -48.5, "PW6B95-D3(BJ)": -28.9, "PBE0-D3(BJ)": -27.6, "r²SCAN-D4": 15.5, "range": "64.0 kJ/mol, 212% of their mean size", "signs": "differ"}, "entropy_at_298_K_J_mol_K": -81.4, "parting": ["Ir–F 2.09 Å, order 0.36", "H–P 1.94 Å, order 0.30"], "forming": ["Ir–P 4.03 Å, order 0.00", "H–F 1.01 Å, order 0.70"], "charge_on_the_first_reactants_atoms_e": -0.36, "spin_on_them": 2.0}]}], "rates": {"whole_spin": "quartet", "caution": "Some of these results are doubtful; see the notes after them.", "°C": [100, 200, 300, 400], "log10_rate_constant_cm3_per_molecule_and_s": {"ωB97M-V": [-12.4, -12.0, -11.7, -11.5], "PW6B95-D3(BJ)": [-14.4, -13.6, -13.0, -12.6], "PBE0-D3(BJ)": [-15.9, -14.7, -14.0, -13.4], "r²SCAN-D4": [-21.2, -19.0, -17.5, -16.4], "range": [8.8, 7.0, 5.8, 4.9]}, "ωB97M-V_log10_chance_per_collision": [-3.0, -2.6, -2.4, -2.2], "ωB97M-V_limited_at_300_°C_by": "a saddle", "ωB97M-V_tunnelling_factor_at_the_highest_saddle": [1.0, 1.0, 1.0, 1.0], "notes_on_the_results": {"caution": ["The doublet path has no rate, and may lie lower, so the real rate may be far higher than the one given."]}}, "doubts": ["An open 5d shell has strong spin–orbit coupling, which is left out, and can move these energies by tens of kJ/mol.", "Some of these results are doubtful; see the notes after them."], "notes_on_the_results": {"doubts": ["Ir(PH2)F5 mixes spins (⟨S²⟩ is 1.56 in ωB97M-V, for 0.75), so one determinant describes it poorly, and nothing was projected out.", "Ir(PH2)F5 is lower as a quartet in r²SCAN-D4 (6 kJ/mol), but every method's values are for the doublet.", "In ωB97X-D3(BJ) Ir(PH2)F5 has a doublet form at least 337 kJ/mol lower, in which a new F–P bond has formed and a ligand has left the Ir, so it may not last.", "The rate is the quartet path's, which the products in their lowest spins can reach only by a change of spin. That crossing wasn't calculated, and can make it far slower, unless they can first form in that spin at little cost.", "The doublet path has no rate, and may lie lower, so the real rate may be far higher than the one given."]}, "run_times": ["search over shapes, conformers and spins, with the learned potential OrbMol-v2, 4 runs (2 to 9 atoms): 12 to 47 s each on 4 vCPUs (AMD EPYC, Intel Xeon).", "ωB97X-D3(BJ) relaxations and vibrations, and single points in four functionals, in PySCF (7 atoms): 3,245 s on 16 vCPUs (AMD EPYC).", "ωB97X-D3(BJ) relaxations and vibrations, and single points in four functionals, in PySCF, 2 runs (2 to 4 atoms): 10 to 21 s each on 4 vCPUs (AMD EPYC).", "ωB97X-D3(BJ) relaxations and vibrations, and single points in four functionals, in PySCF (9 atoms): 8,071 s on 8 vCPUs (AMD EPYC).", "search for a reaction's path, with the learned potential OrbMol-v2, 4 runs (11 atoms): 235 to 458 s each on 16 vCPUs (AMD EPYC, Intel Xeon).", "ωB97X-D3(BJ) saddle search and vibrations, and single points in four functionals, in PySCF, 2 runs (11 atoms): 6,985 to 8,002 s each on 8 vCPUs (AMD EPYC).", "ωB97X-D3(BJ) relaxation of a complex, its vibrations, and single points in four functionals, in PySCF, 3 runs (11 atoms): 1,598 to 1,948 s each on 8 vCPUs (AMD EPYC, Intel Xeon)."]}